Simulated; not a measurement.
{"material": "amorphous Si₆₁Y₂₆Al₁₃ oxide", "family": "silicate, aluminate and oxynitride glasses", "design": {"Al": 13, "Mg": 0, "Sr": 0, "La": 0, "Y": 26, "Sc": 0, "Ta": 0, "Ti": 0, "nitrogen": 0}, "nominal_atomic_percent": {"Si": 21.75, "Y": 9.27, "Al": 4.63, "O": 64.35}, "method": "One small cell of this glass, which a learned potential quenched from the melt. r²SCAN in the DFT code relaxed the atoms without spin, in a cell whose volume the potential had set, and HSE06 was run on the result. A gap lies between a cell's highest filled and lowest empty levels at Γ, so tail and defect states count. The formation energy is from the elements' crystals and O₂ and N₂ molecules, with no correction. The quench is many orders of magnitude faster than any real melt's, and the glass has no hydrogen or pores, so a deposited film may be denser or lighter. This composition may crystallise or unmix when it is really melted.", "check_against_measurements": "None of these values has been checked against measurements.", "atoms_in_the_cell": {"Al": 4, "O": 54, "Si": 18, "Y": 8}, "shows_crystalline_order": false, "formation_energy_ev_per_atom": -3.158, "r2scan_gap_ev": 4.911, "hse06_gap_ev": 6.018, "relaxation": {"converged": true, "steps": 7, "energy_change_ev": -0.108, "largest_force_left_ev_per_angstrom": 0.06}, "structure_from_the_learned_potential": {"cubic_cell_side_angstrom": 10.566, "positions_angstrom": {"Al": [[1.307, 2.201, 5.463], [8.475, 8.914, 0.324], [6.803, 0.935, 0.787], [3.592, 10.171, 8.247]], "O": [[6.473, 4.226, 8.744], [2.282, 6.022, 4.48], [4.3, 8.701, 8.914], [6.845, 1.516, 9.708], [6.786, 2.258, 2.034], [7.687, 6.806, 4.345], [2.868, 2.229, 6.229], [9.418, 2.935, 8.867], [5.312, 5.893, 4.53], [0.919, 7.601, 3.012], [9.905, 8.336, 1.062], [0.737, 10.153, 2.409], [1.036, 0.614, 4.706], [9.053, 9.016, 4.585], [3.059, 9.379, 3.537], [5.266, 6.354, 7.691], [10.176, 10.204, 7.009], [5.521, 9.553, 5.463], [0.185, 0.508, 10.108], [4.818, 6.779, 10.365], [10.443, 2.446, 6.49], [8.352, 0.089, 0.816], [8.951, 1.902, 3.485], [8.46, 7.621, 6.79], [5.242, 0.321, 1.298], [2.156, 9.783, 7.473], [2.439, 4.401, 2.286], [0.218, 7.895, 7.973], [8.641, 8.996, 9.107], [3.056, 0.569, 9.705], [1.872, 4.856, 10.431], [7.392, 0.672, 6.564], [2.057, 8.585, 0.808], [6.86, 5.572, 1.03], [8.994, 3.42, 1.451], [2.804, 6.512, 8.564], [1.53, 2.366, 0.591], [5.253, 1.631, 5.12], [8.868, 6.352, 9.138], [5.084, 7.574, 2.162], [1.331, 8.325, 5.604], [7.126, 5.043, 6.217], [1.385, 2.161, 8.524], [0.899, 4.597, 7.962], [5.057, 3.664, 6.754], [3.461, 3.992, 8.647], [7.409, 4.191, 3.728], [10.152, 6.556, 5.016], [3.863, 3.696, 4.296], [6.903, 8.236, 0.554], [2.688, 1.308, 2.866], [4.876, 0.615, 7.541], [1.216, 3.58, 4.426], [4.018, 3.114, 0.662]], "Si": [[8.043, 3.069, 2.746], [2.246, 4.996, 8.837], [1.572, 1.284, 9.84], [6.035, 6.924, 0.961], [5.992, 4.906, 7.357], [2.511, 3.722, 0.819], [9.186, 7.652, 8.264], [5.813, 0.389, 6.173], [4.226, 2.821, 5.664], [2.409, 4.472, 3.893], [0.185, 3.117, 7.953], [1.985, 0.012, 3.48], [4.314, 7.059, 8.833], [1.021, 7.134, 4.538], [6.84, 5.451, 4.641], [8.843, 7.557, 5.198], [0.811, 9.077, 7.006], [0.76, 8.584, 1.734]], "Y": [[10.125, 1.37, 1.513], [8.183, 4.589, 10.117], [4.608, 2.083, 2.567], [4.08, 9.099, 0.799], [4.916, 2.535, 9.092], [4.634, 7.938, 4.286], [9.233, 0.454, 5.199], [8.725, 0.67, 8.63]]}}, "structure_relaxed_by_dft": {"cubic_cell_side_angstrom": 10.566, "positions_angstrom": {"Al": [[1.309, 2.164, 5.48], [8.515, 8.933, 0.328], [6.832, 0.948, 0.826], [3.573, 10.182, 8.215]], "O": [[6.481, 4.241, 8.733], [2.13, 5.905, 4.54], [4.296, 8.712, 8.877], [6.871, 1.541, 9.745], [6.78, 2.269, 2.072], [7.535, 6.904, 4.376], [2.869, 2.242, 6.234], [9.432, 2.972, 8.864], [5.282, 5.846, 4.501], [0.911, 7.517, 3.0], [9.931, 8.306, 1.043], [0.734, 10.082, 2.484], [1.052, 0.573, 4.744], [8.996, 9.04, 4.546], [3.088, 9.32, 3.675], [5.271, 6.366, 7.689], [10.176, 10.207, 7.01], [5.602, 9.586, 5.48], [0.199, 0.508, 10.145], [4.838, 6.817, 10.354], [10.453, 2.473, 6.486], [8.39, 0.109, 0.84], [8.938, 1.891, 3.484], [8.46, 7.691, 6.787], [5.256, 0.322, 1.294], [2.171, 9.763, 7.394], [2.434, 4.395, 2.274], [0.219, 7.91, 8.001], [8.657, 9.048, 9.109], [3.051, 0.573, 9.678], [1.865, 4.866, 10.426], [7.404, 0.733, 6.605], [2.083, 8.566, 0.851], [6.887, 5.578, 0.993], [9.0, 3.391, 1.437], [2.811, 6.517, 8.575], [1.551, 2.367, 0.584], [5.247, 1.647, 5.132], [8.841, 6.397, 9.127], [5.146, 7.599, 2.134], [1.208, 8.277, 5.585], [7.136, 5.076, 6.216], [1.364, 2.156, 8.517], [0.909, 4.616, 7.962], [5.053, 3.703, 6.732], [3.453, 3.982, 8.661], [7.455, 4.237, 3.715], [10.021, 6.533, 4.956], [3.809, 3.664, 4.285], [6.94, 8.244, 0.514], [2.711, 1.206, 2.854], [4.883, 0.64, 7.557], [1.172, 3.44, 4.32], [4.027, 3.126, 0.652]], "Si": [[8.06, 3.073, 2.745], [2.254, 5.002, 8.836], [1.573, 1.291, 9.835], [6.081, 6.936, 0.928], [5.996, 4.926, 7.35], [2.519, 3.734, 0.805], [9.181, 7.697, 8.259], [5.839, 0.424, 6.198], [4.216, 2.841, 5.66], [2.341, 4.412, 3.884], [0.191, 3.139, 7.944], [2.002, 10.502, 3.536], [4.319, 7.068, 8.824], [0.927, 7.062, 4.538], [6.822, 5.455, 4.64], [8.774, 7.59, 5.185], [0.799, 9.062, 6.998], [0.767, 8.539, 1.755]], "Y": [[10.195, 1.372, 1.583], [8.23, 4.62, 10.1], [4.594, 2.064, 2.562], [4.094, 9.078, 0.745], [4.945, 2.562, 9.101], [4.802, 7.965, 4.259], [9.225, 0.437, 5.208], [8.728, 0.702, 8.659]]}}, "run_times": ["a learned potential's quench at 7 K/ps in LAMMPS, 4 melts to a run, 4 runs (401 atoms): 2,961 to 3,588 s each on 4 vCPUs (AMD EPYC).", "a learned potential's quench of 6 small cells in LAMMPS (81 atoms): 207 s on 4 vCPUs (AMD EPYC).", "r²SCAN relaxation, 6 runs (79 to 84 atoms): 24 to 106 s each on 16 vCPUs (AMD EPYC, Intel Xeon).", "r²SCAN single point, 6 runs (79 to 84 atoms): 8 to 12 s each on 16 vCPUs (Intel Xeon).", "HSE06 single point, 6 runs (79 to 84 atoms): 21 to 36 s each on 16 vCPUs (Intel Xeon)."]}